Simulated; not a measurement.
{"material": "Pm-3m Ca₃BiN(110) on Fm-3m K₂Te(110)", "family": "junctions of semiconductors and insulators", "design": {"substrate": "K2Te", "film": "Ca3BiN", "fit": 1}, "method": "One abrupt interface between two stoichiometric slabs in vacuum, at 0 K, with the film strained to the substrate. Indices are on the axes of each space group's standard setting. Each crystal was relaxed beforehand in r²SCAN+rVV10 in VASP. The learned potential PET-MAD ranked its faces and endings, and with D3 chose the arrangement, and but for magnetic metals and some other magnets set the film's thinning and inner displacements and each slab's far face, which DFT holds as they are. r²SCAN+rVV10 in our DFT code (PAW, 480 eV, dipole correction) relaxed up to 6 Å on each side of the interface, and the same atoms of each slab alone, for up to three pairs of endings. The values are those of the pair with the highest work of separation less the cost of its two cuts, which is the potential's less what the bare slabs gain in DFT. Band edges are those of the unstrained bulk crystals in HSE06, plus any spin–orbit shift, lined up by the atoms' potentials in each slab's middle, and followed to the interface along any field there. The spin–orbit shifts of Ca₃BiN are HSE06's own, on that build. They're how far the whole zone's edges move, against the mean potential, when the coupling is turned on. The spin–orbit shifts of K₂Te are from r²SCAN in VASP.", "check_against_measurements": {"summary": "The valence offsets were compared with published measurements on 103 pairs, whatever face was measured, and the conduction offsets on 40, many of them derived from measured gaps. They were 0.91 and 0.93 eV off (root mean square). Half of the valence offsets were within 0.38 eV, but 19 missed by over 1 eV, and the worst by 3.9 eV. Sorted afterwards, those with a face that is said to be made neutral by a partly filled plane, or with a warning of a field, did no better than predicting no change, and those with a gap of over 6 eV were about 1.2 eV off. The work and the dipole are unchecked. About a fifth of the library was added after this comparison: most of its magnets, ordered alloys and semimetals, every crystal of over 24 atoms, and those with Pr, Nd or a noble gas.", "properties": {"valence offset": {"bar": "missed, with a mean error in a change of 0.92 eV, against a bar of 0.35 and 1.76 for predicting no change", "least_change_taken_as_resolved": "0.95 eV"}, "conduction offset": {"bar": "missed, with a mean error in a change of 0.70 eV, against a bar of 0.35 and 1.42 for predicting no change", "least_change_taken_as_resolved": "0.95 eV"}}}, "known_limit": "Our DFT code often warns that a k-mesh, which is shifted off Γ, lacks the crystal's symmetry. For 107 bulk crystals with that warning, the HSE06 gaps were within 0.1 eV of VASP's. Its effect on the slabs is untested.", "warnings": ["Nothing tests how far the two crystals would react in time, or whether this interface could be grown. Other faces, endings or oxygen contents can give very different values."], "caution": "Some of these results are doubtful; see the notes after them.", "substrate": {"formula": "K2Te", "space_group": "Fm-3m", "lattice_lengths_A": [8.131, 8.131, 8.131], "face": "(110)", "cells_in_the_ending": 1, "outer_planes_before_relaxing": "K₂Te, K₂Te at 2.9 Å", "on_the_relaxed_bare_face": "each element's outermost atom lies at a depth of 0.0 Å for K and 0.1 Å for Te", "hse06_gap_eV": 2.78, "r2scan_rvv10_gap_without_spin_orbit_coupling_eV": 2.53, "spin_orbit_coupling_included": true, "bare_ionisation_energy_eV": 4.56, "bare_electron_affinity_eV": 1.78}, "film": {"formula": "Ca3BiN", "space_group": "Pm-3m", "lattice_lengths_A": [4.877, 4.877, 4.877], "face": "(110)", "cells_in_the_ending": 1, "outer_planes_before_relaxing": "Ca, CaBiN at 1.7 Å (the cut goes through a plane of Ca₂, and leaves it partly filled, with Ca)", "on_the_relaxed_bare_face": "each element's outermost atom lies at a depth of 0.0 Å for Ca, 1.4 Å for N and 1.4 Å for Bi", "note": "The lattice lengths are the unstrained crystal's, and the bare levels the strained film's.", "hse06_gap_eV": 0.6, "r2scan_rvv10_gap_without_spin_orbit_coupling_eV": 0.7, "spin_orbit_coupling_included": true, "bare_ionisation_energy_eV": 1.39, "bare_electron_affinity_eV": 0.78}, "fit": "3 cells of Ca₃BiN(110) on 2 of K₂Te(110), with [1-11] along [001], in 93.5 Å² and 147 atoms; the film is strained by −3.7% and −3.7% in the plane and +1.7% along its normal", "values": {"valence_offset_eV": 2.88, "conduction_offset_eV": 0.7, "work_of_separation_J_per_m2": 0.49, "shortest_distance_across_A": 2.7, "interface_dipole_eV": -0.29, "alignment": "a broken gap (type III), with the lower conduction edge in K₂Te and the higher valence edge in Ca₃BiN"}, "standard_errors": {"valence_offset_eV": 0.2, "conduction_offset_eV": 0.2, "interface_dipole_eV": 0.2}, "definitions": {"valence_offset_eV": "The film's valence edge less the substrate's.", "conduction_offset_eV": "The film's conduction edge less the substrate's.", "work_of_separation_J_per_m2": "The energy to part the interface into two relaxed slabs, with the film still strained.", "shortest_distance_across_A": "The shortest distance between an atom of the substrate and one of the film.", "interface_dipole_eV": "How far joining raises the film's levels against the substrate's, from where a common vacuum level puts them.", "standard_errors": "Rough allowances for tied endings, a field in a slab, charge in r²SCAN's bands or a semimetal's gap on the k-mesh. They aren't statistical, and leave out the method's own error."}, "search": ["the learned potential PET-MAD, with D3's dispersion, relaxed 32 placings, and has a work of separation of 0.57 J/m² for this one", "K₂Te ends, before relaxing and in one cell of its face, in K₂Te, K₂Te at 2.9 Å", "Ca₃BiN ends, before relaxing and in one cell of its face, in Ca, CaBiN at 1.7 Å (the cut goes through a plane of Ca₂, and leaves it partly filled, with Ca)"], "other_endings": [], "bonding": "shortest distance across 2.70 Å (N–K, the film's atom first); contacts within 1.17 times their covalent radii and 0.7 Å of both atoms' shortest: N–K 2.1 per nm² at 2.70–3.09 Å, Ca–Te 4.3 per nm² at 3.06–3.51 Å, Ca–K 7.5 per nm² at 3.34–4.28 Å, Bi–K 1.1 per nm² at 3.70 Å", "structure": {"cell_A": [[0.0, 8.131, 0.0], [-11.499, 0.0, 0.0], [0.0, 0.0, 56.0]], "symbols": "K K Te K K Te K K Te K K Te K K Te K K Te K K Te K K Te K K Te K K Te K K Te K K Te K K Te K K Te Ca Ca Bi N Ca Ca Ca Bi N Ca Ca Ca Bi N Ca Ca Ca Bi N Ca Ca Ca Bi N Ca Ca Ca Bi N Ca Ca Ca Bi N Ca Ca Ca Bi N Ca Ca Ca Bi N Ca Ca Ca Bi N Ca Ca Ca Bi N Ca Ca Ca Bi N Ca Ca Ca Bi N Ca Ca Ca Bi N Ca Ca Ca Bi N Ca Ca Ca Bi N Ca Ca Ca Bi N Ca Ca Ca Bi N Ca Ca Ca Bi N Ca Ca Ca Bi N Ca Ca Ca Bi N Ca", "substrate_atoms": 42, "positions_from_the_learned_potential_A": [[-2.88, 1.87, 6.57], [-2.88, 6.26, 6.56], [-5.76, 8.13, 6.63], [-5.75, 6.09, 9.4], [-5.75, 2.04, 9.4], [-2.88, 4.07, 9.3], [-2.87, 2.03, 12.23], [-2.87, 6.1, 12.23], [-5.75, 0.0, 12.23], [-5.75, 6.1, 15.1], [-5.75, 2.03, 15.1], [-2.87, 4.07, 15.1], [-2.87, 2.03, 17.98], [-2.87, 6.1, 17.98], [-5.75, 0.0, 17.98], [-5.82, 5.84, 20.54], [-5.68, 2.08, 20.63], [-2.91, 4.08, 21.18], [-5.11, 3.09, 24.59], [-2.78, 8.04, 22.02], [-5.81, 7.46, 23.39], [-8.63, 1.87, 6.57], [-8.63, 6.26, 6.56], [-0.01, 8.13, 6.63], [-0.0, 6.09, 9.4], [-0.0, 2.04, 9.4], [-8.63, 4.07, 9.3], [-8.62, 2.03, 12.23], [-8.62, 6.1, 12.23], [0.0, 0.0, 12.23], [0.0, 6.1, 15.1], [0.0, 2.03, 15.1], [-8.62, 4.07, 15.1], [-8.62, 2.03, 17.98], [-8.62, 6.1, 17.98], [0.0, 0.0, 17.98], [-11.36, 6.12, 20.88], [-0.03, 2.27, 20.68], [-8.63, 4.08, 20.82], [-8.43, 1.44, 22.69], [-9.12, 5.72, 24.33], [-11.32, 0.31, 23.56], [-11.21, 3.26, 49.44], [-10.48, 0.22, 48.18], [-0.82, 5.75, 47.99], [-0.69, 1.86, 48.07], [-1.77, 0.33, 46.42], [-11.37, 3.03, 46.2], [-0.78, 5.81, 44.56], [-10.39, 0.35, 44.54], [-2.69, 7.16, 44.54], [-11.32, 3.09, 42.82], [-1.74, 0.38, 42.82], [-10.36, 0.38, 41.07], [-0.78, 5.8, 41.07], [-0.78, 1.74, 41.07], [-1.74, 0.38, 39.31], [-11.32, 3.09, 39.31], [-0.78, 5.8, 37.56], [-10.36, 0.38, 37.56], [-2.7, 7.16, 37.56], [-11.32, 3.09, 35.81], [-1.74, 0.38, 35.81], [-10.36, 0.38, 34.05], [-0.78, 5.8, 34.05], [-0.78, 1.74, 34.05], [-1.74, 0.38, 32.3], [-11.32, 3.09, 32.3], [-0.78, 5.78, 30.53], [-10.38, 0.35, 30.6], [-2.69, 7.14, 30.6], [-11.26, 3.0, 28.85], [-1.72, 0.3, 28.72], [-10.56, 0.14, 26.74], [-0.78, 5.64, 27.1], [-0.74, 1.79, 27.16], [-11.47, 2.91, 25.46], [-3.54, 5.97, 49.44], [-2.81, 2.94, 48.18], [-4.66, 0.33, 47.99], [-4.53, 4.57, 48.07], [-5.6, 3.05, 46.42], [-3.7, 5.74, 46.2], [-4.61, 0.39, 44.56], [-2.72, 3.06, 44.54], [-6.53, 1.74, 44.54], [-3.66, 5.8, 42.82], [-5.57, 3.09, 42.82], [-2.7, 3.09, 41.07], [-4.61, 0.38, 41.07], [-4.61, 4.45, 41.07], [-5.57, 3.09, 39.31], [-3.66, 5.8, 39.31], [-4.61, 0.38, 37.56], [-2.7, 3.09, 37.56], [-6.53, 1.74, 37.56], [-3.66, 5.8, 35.81], [-5.57, 3.09, 35.81], [-2.7, 3.09, 34.05], [-4.61, 0.38, 34.05], [-4.61, 4.45, 34.05], [-5.57, 3.09, 32.3], [-3.66, 5.8, 32.3], [-4.61, 0.4, 30.56], [-2.71, 3.08, 30.61], [-6.55, 1.76, 30.57], [-3.68, 5.79, 28.89], [-5.65, 3.08, 28.71], [-2.73, 3.04, 27.22], [-4.62, 0.43, 27.31], [-4.5, 4.62, 26.94], [-3.51, 6.18, 25.62], [-7.37, 0.55, 49.44], [-6.64, 5.65, 48.18], [-8.49, 3.04, 47.99], [-8.36, 7.28, 48.07], [-9.44, 5.76, 46.42], [-7.53, 0.32, 46.2], [-8.44, 3.1, 44.56], [-6.55, 5.77, 44.54], [-10.36, 4.45, 44.54], [-7.49, 0.38, 42.82], [-9.41, 5.8, 42.82], [-6.53, 5.8, 41.07], [-8.45, 3.09, 41.07], [-8.45, 7.16, 41.07], [-9.41, 5.8, 39.31], [-7.49, 0.38, 39.31], [-8.45, 3.09, 37.56], [-6.53, 5.8, 37.56], [-10.36, 4.45, 37.56], [-7.49, 0.38, 35.81], [-9.41, 5.8, 35.81], [-6.53, 5.8, 34.05], [-8.45, 3.09, 34.05], [-8.45, 7.16, 34.05], [-9.41, 5.8, 32.3], [-7.49, 0.38, 32.3], [-8.45, 3.11, 30.58], [-6.55, 5.78, 30.57], [-10.34, 4.44, 30.58], [-7.59, 0.35, 28.91], [-9.45, 5.76, 28.67], [-6.56, 5.75, 27.0], [-8.49, 3.12, 26.88], [-8.4, 7.23, 27.06], [-7.31, 0.5, 25.77]], "relaxed_positions_A": [[-2.88, 1.87, 6.57], [-2.88, 6.26, 6.56], [-5.76, 8.13, 6.63], [-5.75, 6.09, 9.4], [-5.75, 2.04, 9.4], [-2.88, 4.07, 9.3], [-2.87, 2.03, 12.23], [-2.87, 6.1, 12.23], [-5.75, 0.0, 12.23], [-5.75, 6.1, 15.1], [-5.75, 2.03, 15.1], [-2.87, 4.07, 15.1], [-2.87, 2.03, 17.98], [-2.87, 6.1, 17.98], [-5.75, 0.0, 17.98], [-5.71, 5.83, 20.64], [-5.7, 1.89, 20.72], [-2.92, 3.85, 21.06], [-5.45, 3.26, 24.9], [-2.82, 9.28, 23.5], [-5.8, 7.56, 23.4], [-8.63, 1.87, 6.57], [-8.63, 6.26, 6.56], [-0.01, 8.13, 6.63], [-0.0, 6.09, 9.4], [-0.0, 2.04, 9.4], [-8.63, 4.07, 9.3], [-8.62, 2.03, 12.23], [-8.62, 6.1, 12.23], [0.0, 0.0, 12.23], [0.0, 6.1, 15.1], [0.0, 2.03, 15.1], [-8.62, 4.07, 15.1], [-8.62, 2.03, 17.98], [-8.62, 6.1, 17.98], [0.0, 0.0, 17.98], [-11.58, 6.15, 21.09], [0.02, 2.15, 20.7], [-8.65, 4.15, 20.74], [-8.32, 1.83, 22.97], [-9.11, 5.82, 24.51], [-11.1, 0.4, 23.64], [-11.19, 3.27, 49.54], [-10.46, 0.24, 48.28], [-0.81, 5.76, 48.1], [-0.68, 1.88, 48.17], [-1.76, 0.35, 46.53], [-11.35, 3.05, 46.31], [-0.76, 5.82, 44.67], [-10.37, 0.37, 44.65], [-2.68, 7.18, 44.65], [-11.31, 3.11, 42.93], [-1.73, 0.4, 42.93], [-10.35, 0.4, 41.17], [-0.77, 5.82, 41.17], [-0.77, 1.75, 41.17], [-1.73, 0.4, 39.42], [-11.31, 3.11, 39.42], [-0.77, 5.82, 37.67], [-10.35, 0.4, 37.67], [-2.68, 7.17, 37.67], [-11.31, 3.11, 35.91], [-1.73, 0.4, 35.91], [-10.35, 0.4, 34.16], [-0.77, 5.82, 34.16], [-0.77, 1.75, 34.16], [-1.73, 0.4, 32.4], [-11.31, 3.11, 32.4], [-0.76, 5.79, 30.65], [-10.37, 0.37, 30.67], [-2.68, 7.16, 30.67], [-11.26, 3.01, 28.96], [-1.71, 0.32, 28.82], [-10.54, 0.17, 26.85], [-0.79, 5.68, 27.15], [-0.72, 1.82, 27.24], [-11.36, 2.98, 25.62], [-3.53, 5.98, 49.54], [-2.8, 2.95, 48.28], [-4.64, 0.34, 48.1], [-4.51, 4.59, 48.17], [-5.59, 3.06, 46.53], [-3.69, 5.76, 46.31], [-4.6, 0.4, 44.67], [-2.71, 3.08, 44.65], [-6.51, 1.76, 44.65], [-3.64, 5.82, 42.93], [-5.56, 3.11, 42.93], [-2.68, 3.11, 41.17], [-4.6, 0.4, 41.17], [-4.6, 4.46, 41.17], [-5.56, 3.11, 39.42], [-3.64, 5.82, 39.42], [-4.6, 0.4, 37.67], [-2.68, 3.11, 37.67], [-6.52, 1.75, 37.67], [-3.64, 5.82, 35.91], [-5.56, 3.11, 35.91], [-2.68, 3.11, 34.16], [-4.6, 0.4, 34.16], [-4.6, 4.46, 34.16], [-5.56, 3.11, 32.4], [-3.64, 5.82, 32.4], [-4.59, 0.41, 30.64], [-2.7, 3.09, 30.68], [-6.53, 1.77, 30.65], [-3.65, 5.8, 28.98], [-5.62, 3.07, 28.84], [-2.71, 3.06, 27.32], [-4.59, 0.45, 27.33], [-4.5, 4.63, 27.03], [-3.54, 6.15, 25.69], [-7.36, 0.56, 49.54], [-6.63, 5.66, 48.28], [-8.48, 3.05, 48.1], [-8.35, 7.3, 48.17], [-9.42, 5.77, 46.53], [-7.52, 0.34, 46.31], [-8.43, 3.11, 44.67], [-6.54, 5.79, 44.65], [-10.35, 4.47, 44.65], [-7.47, 0.4, 42.93], [-9.39, 5.82, 42.93], [-6.52, 5.82, 41.17], [-8.43, 3.11, 41.17], [-8.43, 7.17, 41.17], [-9.39, 5.82, 39.42], [-7.47, 0.4, 39.42], [-8.43, 3.11, 37.67], [-6.52, 5.82, 37.67], [-10.35, 4.46, 37.67], [-7.47, 0.4, 35.91], [-9.39, 5.82, 35.91], [-6.52, 5.82, 34.16], [-8.43, 3.11, 34.16], [-8.43, 7.17, 34.16], [-9.39, 5.82, 32.4], [-7.47, 0.4, 32.4], [-8.43, 3.13, 30.71], [-6.53, 5.8, 30.64], [-10.33, 4.46, 30.65], [-7.59, 0.38, 29.01], [-9.46, 5.77, 28.78], [-6.55, 5.78, 27.24], [-8.45, 3.13, 26.97], [-8.39, 7.24, 27.16], [-7.31, 0.47, 25.85]], "largest_force_eV_per_A": 0.05}, "notes_on_the_results": {"warnings": ["Alone, the slab of Ca₃BiN has states deep in its gap, as a face that isn't fully reconstructed does. Its bare levels, the dipole and the work may therefore be far from a real surface's, and so may the line-up where the crystals hardly bond.", "In r²SCAN's narrower gaps the two crystals' bands overlap, so charge that passes between them may make the offsets too small.", "The joined cell has rearranged, moving an atom of K in K₂Te by 3.2 Å, and another search could end elsewhere.", "The comparison with measurements had no search of the whole zone, and took every spin–orbit shift from r²SCAN, so it doesn't test how the edges of Ca₃BiN are found here."]}, "run_times": ["structure search with the learned potential PET-MAD and D3 (147 atoms): 403 s on 16 vCPUs (AMD EPYC).", "r²SCAN+rVV10 potentials and edges of a bulk crystal in our DFT code, 2 runs (3 to 5 atoms): 5 to 7 s each on 16 vCPUs (AMD EPYC).", "HSE06 band edges of a bulk crystal in our DFT code, 2 runs (3 to 5 atoms): 6 to 7 s each on 16 vCPUs (AMD EPYC).", "r²SCAN+rVV10 relaxation of a slab in our DFT code, 3 runs (42 to 147 atoms): 20 to 2,298 s each on 16 vCPUs (AMD EPYC, Intel Xeon).", "r²SCAN+rVV10 single point of a slab in our DFT code, 3 runs (42 to 147 atoms): 20 to 464 s each on 16 vCPUs (AMD EPYC, Intel Xeon).", "HSE06 band edges of K₂Te, at listed points and over the zone, in our DFT code (3 atoms): 13 s on 16 vCPUs (AMD EPYC).", "HSE06 band edges of Ca₃BiN, at listed points and over the zone, in our DFT code (5 atoms): 8 s on 16 vCPUs (AMD EPYC).", "HSE06 band edges of Ca₃BiN over the zone, without and with spin–orbit coupling, each started from r²SCAN, in our DFT code (5 atoms): 58 s on 16 vCPUs (Intel Xeon)."]}